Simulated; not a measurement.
{"what": "One Ar atom of 25 eV hits amorphous SiO₂ with 2.1 OSiMe₃ and 2.1 OH per nm², along the normal, as an ion from a plasma would", "aimed_at": "a point 0.1 Å from the highest Si atom", "series": "Other records change one of the energy, the projectile, the angle, the aim and the surface.", "method": "Born–Oppenheimer dynamics on r²SCAN forces from plane-wave PAW DFT in VASP, at a cutoff of 400 eV, with the PAW files O_GW_new, Si_GW, H_GW, C_GW_new and Ar_GW, the Γ point, Gaussian smearing of 0.08 eV and no dipole correction. Our script moved the atoms by velocity Verlet, with a varying time step. The slab was relaxed in r²SCAN, to forces of 0.09 eV/Å, and starts at rest, with no thermal or zero-point motion. The Ar arrives as a neutral atom with 25 eV far from the surface, and stands for an ion that has been neutralised on its way in. The atoms at the slab's back are on weak springs, with friction and a mass of at least 16 daltons, so that they take up the shock as a deep solid would. Atoms over 4.8 Å to the side of the first contact have a weaker friction, which takes up what would have spread sideways, unless the projectile has touched them or they're off their sites. Spin-polarised states are tried as atoms come loose. They're also tried every 70 steps while a bond is broken. From 299 fs on, up to 32 more trials come every four steps while a recoil of B, C, N, O, S, Se, Mo or W that has been torn from its bonds has no moment, or has come back with a high spin (when a lower one is tried), and up to 20 of them every ten steps while a bond is broken and there's no spin. A torn recoil counts as loose. If a trial's state is lower, and the atom or group that gains the moment is loose, that gets the difference back as motion, having been pulled back by too high a state. Otherwise the difference is lost. Whatever comes clear of the slab is taken out of the cell, and its energy is corrected for the rest of its way by calculating it and the slab apart. The run ends 60 fs after the last atom had 1 eV or was on its way out, or at a limit of time or steps. It goes on for up to 510 fs after the hardest collision while a halogen, or a projectile heavier than He, is driven in and most of the energy is potential, since it may then rebound. If a bond has changed, an atom other than H is over 2 Å from its place, or the slab has gained or lost an atom, it's then relaxed with its back held, which is a sudden quench.", "surface": "The slab was cut from a glass that the learned potential PET-MAD-S 1.6 quenched from the melt, and that r²SCAN+rVV10 relaxed to zero stress. Its lower part is held, and the cut bonds there are capped with H or OH. That potential chose which silanols to condense, and annealed the top, and r²SCAN+rVV10 then chose among several forms. SiMe₃ took the place of H in half of the silanols. This is one patch of 1.5 nm² of one glass, whose sites differ from each other and from other patches'. It has strained small rings, and hollows about 5 Å deep. The cell is Si₃₂C₉O₆₀H₃₆, over 145 Å², and 13.5 Å thick. Here only 19 atoms count as its back, and the rest are free.", "known_errors": "This is one trajectory, and no yield or mean. The first collision changes smoothly with the aim and the energy, but what leaves and what damage stays can change wholly with a shift of a few tenths of an Å, as a real surface's vibrations would bring. The surface is undamaged, where one under a plasma is soon disordered. The electrons stay in their ground state, so an ion's neutralisation energy and any heating of the electrons are left out. Along the part of its path that lies no more than 1 Å outside the slab, Lindhard and Scharff's formula puts the projectile's loss to them at 0.7 eV (3% of its energy), which is only a rough guide for so slow an atom, and ignores the slab's gap, which should lessen it. The usual cells' sizes and frictions were tested with the learned potential NEP89 and a ZBL repulsion, on 780 impacts of Ar at 25 to 75 eV on 13 surfaces, against cells of about 800 to 1,500 atoms, which for the amorphous ones were wider but no deeper. The projectile's fate was the same in 97%, and the energy that it kept differed by a mean 0.4% of the impact's. Where either cell lost an atom off its top, both lost as many in about 70%. The counts of broken bonds differed by 28% of their mean. This sort of impact hasn't been checked against measurements.", "doubts": ["Some of these results are doubtful; see the notes after them."], "depths": "Depths count down from the host's top, which is the highest atom of its own elements in the slab at rest, outside any loose molecule, and are negative above that. Bonds are judged by distance.", "first_atoms_near_the_line_of_flight_in_r²SCAN": [{"atom": "H", "depth_Å": -1.84, "off_the_line_by_Å": 1.55, "bonded_to": "1 C", "its_shortest_bond_Å": 1.1, "Bader_charge_e": 0.04}, {"atom": "H", "depth_Å": -1.92, "off_the_line_by_Å": 1.67, "bonded_to": "1 C", "its_shortest_bond_Å": 1.1, "Bader_charge_e": 0.05}, {"atom": "C", "depth_Å": -0.8, "off_the_line_by_Å": 1.61, "bonded_to": "1 Si and 3 H", "its_shortest_bond_Å": 1.1, "Bader_charge_e": -0.86}, {"atom": "C", "depth_Å": -0.86, "off_the_line_by_Å": 1.75, "bonded_to": "1 Si and 3 H", "its_shortest_bond_Å": 1.09, "Bader_charge_e": -0.83}], "outcome_in_r²SCAN": "The Ar is reflected, and keeps 1.65 eV (6.6% of its energy). Knocked off the top: CH₃. Once relaxed, atoms of the slab that have moved by over 1 Å: 2 Si, 4 C, 3 O and 15 H (the deepest began 2.6 Å beneath the host's top), of which 6 took a like atom's place (5 with no change of bonds, as when a group turns). The furthest move is 3.69 Å. Bonds between its remaining atoms that are broken: none. New ones: none.", "the_trajectory_in_r²SCAN": {"fs": 400, "steps": 371, "the_projectile's_greatest_depth_Å": -1.31, "its_closest_approaches_Å": {"C": 2.13, "H": 1.94, "O": 3.06, "Si": 1.56}, "falls_to_a_lower_electronic_state": ["0.08 eV at 83 fs, of which 0.07 went back into motion"], "what_came_clear": [{"what": "Ar", "through": "the top", "clear_after_fs": 124, "kinetic_energy_far_away_eV": 1.65, "degrees_from_the_normal": 28, "turned_by_degrees": 152, "cost_of_the_rest_of_its_way_when_taken_out_eV": 0.01}, {"what": "CH₃", "through": "the top", "clear_after_fs": 340, "from_depths_Å": [-0.8, -0.8, -1.8, -0.3], "kinetic_energy_far_away_eV": 0.61, "degrees_from_the_normal": 12, "cost_of_the_rest_of_its_way_when_taken_out_eV": 0.03, "kinetic_energy_of_spinning_and_vibrating_then_eV": 0.29}], "greatest_kinetic_energy_of_one_of_the_slab's_atoms_eV": {"O": {"in_the_trajectory": 4.78, "from_a_head-on_collision_of_two_free_atoms": 20.42}, "Si": {"in_the_trajectory": 4.92, "from_a_head-on_collision_of_two_free_atoms": 24.24}, "H": {"in_the_trajectory": 1.5, "from_a_head-on_collision_of_two_free_atoms": 2.4}, "C": {"in_the_trajectory": 2.58, "from_a_head-on_collision_of_two_free_atoms": 17.77}}, "where_the_energy_is_at_the_end_eV": {"the_motion_of_all_that_left": 2.56, "the_motion_of_all_that_stayed": 5.74, "potential_energy": 10.67, "taken_up_by_friction": 6.65, "lost_in_changes_of_electronic_state": 0.01, "lost_by_the_total's_error": -0.63}, "some_steps": {"columns": ["fs", "the projectile's depth, Å", "its kinetic energy, eV", "its nearest atom, Å", "the slab's kinetic energy, eV", "the potential energy, eV"], "rows": [[1.2, -4.37, 25.0, "H 2.96", 0.0, 0.0], [7.1, -3.72, 24.86, "H 2.44", 0.0, 0.13], [13.0, -3.07, 23.97, "H 2.04", 0.05, 0.95], [19.0, -2.44, 21.21, "H 1.96", 0.64, 3.12], [26.7, -1.74, 13.0, "Si 1.76", 2.97, 8.96], [31.1, -1.45, 5.13, "Si 1.57", 6.42, 13.45], [49.1, -1.43, 1.04, "H 2.20", 12.65, 11.3], [72.6, -1.97, 1.55, "H 2.75", 11.57, 11.85], [94.1, -2.5, 1.66, "H 3.00", 11.92, 11.31], [115.6, -3.04, 1.67, "H 3.25", 9.77, 13.28], [156.4, null, null, null, 7.95, 14.56], [400.2, null, null, null, 5.75, 10.67]]}}, "the_hardest_collision": {"about": "The step with the greatest force on the projectile, before anything had left. Its potential energy counts from the slab at rest and the projectile far away, and is a single point in each method on r²SCAN's structures.", "fs": 31.1, "depth_Å": -1.45, "nearest_atom": "Si", "distance_Å": 1.57, "r²SCAN_force_eV_per_Å": 36.4, "the_projectile's_kinetic_energy_eV": 5.13, "potential_energy_eV": {"r²SCAN": 13.45, "r²SCAN+rVV10": 13.31, "PBEsol": 12.83, "RPBE": 14.03}, "the_methods'_spread": "1.20 eV, which is 5% of the impact's energy"}, "afterwards": {"about": "The slab was relaxed in r²SCAN to forces of 0.07 eV/Å, which can leave a few tenths of an eV of strain. The lasting energy is that of this slab, and of each atom or group that was taken out, relaxed and at rest, over the untouched slab's and the free projectile's. The other methods' are single points on r²SCAN's structures.", "lasting_energy_eV (negative is downhill)": {"r²SCAN": 3.88, "r²SCAN+rVV10": 4.03, "PBEsol": 4.2, "RPBE": 3.56}, "methods_on_its_sign": "they agree", "starting_places_with_no_like_atom_within_1_Å": "2 Si, 4 C, 3 O and 12 H", "net_moment_before_and_after_μB": [0.0, 1.0], "the_furthest_moves_of_over_1_Å": ["H from -2.37 0.50 0.80 to 0.92 2.17 0.64", "H from -1.55 -0.61 1.92 to 1.72 0.99 1.69", "H from 3.95 -2.71 0.86 to 6.70 -3.85 1.99", "H from -2.23 -1.21 0.39 to 0.01 0.77 1.25", "H from 3.87 -0.30 -1.29 to 4.99 -1.31 1.42", "C from -1.71 -0.37 0.86 to 0.99 1.10 0.88", "H from 5.48 -0.08 1.35 to 8.08 -0.88 2.23", "H from 5.48 -3.58 1.10 to 7.98 -4.34 0.88", "H from 5.26 -0.13 -2.35 to 5.45 -0.23 0.09", "H from -4.99 -0.87 1.47 to -2.70 -1.50 1.15"]}, "starting_structure": {"about": "36 atoms at and beneath the first contact, relaxed in r²SCAN. All places are in Cartesian Å, with x and y from the aim, and z from the host's top. The line of flight crosses x = y = 0 at z = 0.00.", "cell": [[-0.184, 12.041, 0.0], [-12.048, 0.0, 0.0], [0.0, 0.0, 27.5]], "r²SCAN_gap_on_these_k-points_eV": 5.61, "atoms": ["H -1.55 -0.61 1.92", "H 0.97 1.20 1.84", "H -0.92 -3.12 1.39", "C -1.50 -4.03 1.20", "H 1.25 -1.87 1.02", "H -2.52 -3.73 0.93", "H 3.95 -2.71 0.86", "C -1.71 -0.37 0.86", "C 0.73 1.43 0.80", "H 0.08 2.32 0.80", "H -2.37 0.50 0.80", "H -2.23 -1.21 0.39", "H 1.66 1.71 0.29", "H 1.63 -4.48 0.28", "C 1.04 -1.50 0.00", "Si -0.09 -0.03 0.00", "Si -0.74 -5.10 -0.12", "H 2.00 -1.25 -0.46", "H 0.61 -2.32 -0.58", "H -1.48 4.68 -1.02", "H 3.87 -0.30 -1.29", "O -0.81 -4.27 -1.57", "O -0.39 0.27 -1.61", "H -4.03 -0.91 -1.61", "C 4.68 -0.86 -1.77", "O -3.36 -0.25 -1.89", "O 0.16 2.75 -2.05", "H 4.23 -1.58 -2.47", "Si -0.74 1.48 -2.59", "O -2.28 1.95 -2.61", "Si -3.69 1.13 -2.63", "Si 1.23 3.40 -3.07", "O 1.98 2.13 -3.80", "O -0.34 1.12 -4.15", "Si 1.17 1.09 -4.78", "O 1.70 -0.46 -4.84"]}, "notes_on_the_results": {"doubts": ["The total energy rose by up to 0.63 eV (3% of the impact's energy)."]}, "run_times": ["r²SCAN relaxation in VASP (137 atoms): 3,667 s on 32 vCPUs (AMD EPYC).", "single points of a free atom or molecule in VASP, in several spin states (r²SCAN), 2 runs (1 to 4 atoms): 32 to 56 s each on 16 vCPUs (AMD EPYC).", "a leg of a r²SCAN trajectory in VASP, 4 runs (138 atoms): 5,761 to 7,315 s each on 32 vCPUs (AMD EPYC, Intel Xeon).", "single points in VASP (r²SCAN, r²SCAN+rVV10, PBEsol, RPBE), 3 runs (133 to 138 atoms): 257 to 477 s each on 32 vCPUs (AMD EPYC).", "single points of a free atom or molecule in VASP, in several spin states (r²SCAN, r²SCAN+rVV10, PBEsol, RPBE), 2 runs (1 to 4 atoms): 54 to 241 s each on 16 vCPUs (AMD EPYC, Intel Xeon).", "r²SCAN relaxation in VASP, after an impact, 2 runs (133 atoms): 1,005 to 5,947 s each on 32 vCPUs (AMD EPYC, Intel Xeon).", "r²SCAN relaxation in VASP, after an impact (4 atoms): 145 s on 4 vCPUs (AMD EPYC).", "r²SCAN single point in VASP, with Bader's charges by critic2 (137 atoms): 208 s on 32 vCPUs (Intel Xeon)."]}